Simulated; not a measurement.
{"series": "Selective deposition: Ru(EtCp)₂ [bis(ethylcyclopentadienyl)ruthenium] on a layer of EtI [iodoethane] on each surface", "what_changes": "the surface", "about": "These values are gathered from the members' own records, and the series may have further members that aren't given here. A pair of members is compared in the methods that have both. The methods disagree on it if two put it in opposite orders, each by more than any stated margin, and it's otherwise too close to tell if one is within that margin. Signs are counted likewise. A percentage is null where the mean size is within the margin. Agreement between methods doesn't show that they're right.", "quantities": [{"quantity": "the whole precursor's adsorption energy on the full layer, in eV", "methods_and_checks": ["Plane-wave PAW DFT on slabs in the DFT code. Learned potentials proposed the structures, r²SCAN+rVV10 converged them, and any other method is a single point on those. Energies have no zero-point terms. Each member has the fastest of its searched reactions, by transition-state theory at 250 °C and 10 Pa, so the sort can change along the series. A product can fall back until its by-product leaves, or until a further step uses it up, which is assumed to take a second. An H atom that splits off an arriving molecule on a metal is assumed not to return. The layer is one packing in a small periodic cell, on an ideal slab, and a missing molecule repeats in every cell. A real layer has a range of gaps, and boundaries and dirt, and can spread aside to make room. A co-reactant can also change it, as by hydrolysing a silane's remaining ligands. So these numbers don't say whether a real film grows. No barrier in a layer has been checked against a measurement. Forty cases on layers were searched again, from another seed and with twice the effort. In r²SCAN+rVV10, 76 bound states moved by 0.06 eV on average (5% of the binding), and three were lower by 0.2 to 0.9 eV. 126 reactions' tops moved by 0.15 eV (13% of their mean distance from the gas's level): 12 were lower by 0.2 to 1.3 eV, and 14 higher by 0.2 to 1.0. So the fastest rate at 250 °C moved over a hundredfold on 17 of 75 faces. Both searches share their potentials and their rules for sites, and can miss the same path. These are calculated steps on ideal slabs, and no forecast of whether or where a film grows, even where the methods agree. A rule that we built on such steps called 22 of 50 published cases of selective deposition rightly (44%), where always saying “no selectivity” gets 25."], "members": [{"member": "bare Cu(111)", "r²SCAN+rVV10": -0.73, "rev-vdW-DF2": -0.65, "optB88-vdW": -0.88}, {"member": "bare Ru(0001)", "r²SCAN+rVV10": -0.98, "rev-vdW-DF2": -0.8, "optB88-vdW": -1.05}, {"member": "bare TiN(100)", "r²SCAN+rVV10": -1.62, "rev-vdW-DF2": -1.4, "optB88-vdW": -1.71}], "agreement": {"margin": 0.1, "all methods": {"on_each_member's_sign": {"agree": 3, "disagree": 0}, "on_each_pair's_order": {"agree": 3, "disagree": 0}}, "rev-vdW-DF2 against r²SCAN+rVV10": {"on_each_member's_sign": {"agree": 3, "disagree": 0}, "on_each_pair's_order": {"agree": 3, "disagree": 0}, "mean_difference": 0.16, "mean_absolute_difference_as_percent_of_the_mean_size": 14.4, "mean_absolute_difference_in_changes_between_members_as_percent_of_their_mean_size": 15.7}, "optB88-vdW against r²SCAN+rVV10": {"on_each_member's_sign": {"agree": 3, "disagree": 0}, "on_each_pair's_order": {"agree": 3, "disagree": 0}, "mean_difference": -0.103, "mean_absolute_difference_as_percent_of_the_mean_size": 9.3, "mean_absolute_difference_in_changes_between_members_as_percent_of_their_mean_size": 9.0}}}, {"quantity": "the energy of the fastest reaction's top on the full layer, from the reactants, in eV"}, {"quantity": "the whole precursor's adsorption energy on the layer with one molecule missing, in eV", "methods_and_checks": ["Plane-wave PAW DFT on slabs in the DFT code. Learned potentials proposed the structures, r²SCAN+rVV10 converged them, and any other method is a single point on those. Energies have no zero-point terms. Each member has the fastest of its searched reactions, by transition-state theory at 250 °C and 10 Pa, so the sort can change along the series. A product can fall back until its by-product leaves, or until a further step uses it up, which is assumed to take a second. An H atom that splits off an arriving molecule on a metal is assumed not to return. The layer is one packing in a small periodic cell, on an ideal slab, and a missing molecule repeats in every cell. A real layer has a range of gaps, and boundaries and dirt, and can spread aside to make room. A co-reactant can also change it, as by hydrolysing a silane's remaining ligands. So these numbers don't say whether a real film grows. No barrier in a layer has been checked against a measurement. Forty cases on layers were searched again, from another seed and with twice the effort. In r²SCAN+rVV10, 76 bound states moved by 0.06 eV on average (5% of the binding), and three were lower by 0.2 to 0.9 eV. 126 reactions' tops moved by 0.15 eV (13% of their mean distance from the gas's level): 12 were lower by 0.2 to 1.3 eV, and 14 higher by 0.2 to 1.0. So the fastest rate at 250 °C moved over a hundredfold on 17 of 75 faces. Both searches share their potentials and their rules for sites, and can miss the same path. These are calculated steps on ideal slabs, and no forecast of whether or where a film grows, even where the methods agree. A rule that we built on such steps called 22 of 50 published cases of selective deposition rightly (44%), where always saying “no selectivity” gets 25."], "members": [{"member": "bare Cu(111)", "r²SCAN+rVV10": -1.12, "rev-vdW-DF2": -0.93, "optB88-vdW": -1.23}, {"member": "bare Ru(0001)", "r²SCAN+rVV10": -1.35, "rev-vdW-DF2": -0.99, "optB88-vdW": -1.11}, {"member": "bare TiN(100)", "r²SCAN+rVV10": -1.54, "rev-vdW-DF2": -1.34, "optB88-vdW": -1.62}], "agreement": {"margin": 0.1, "all methods": {"on_each_member's_sign": {"agree": 3, "disagree": 0}, "on_each_pair's_order": {"agree": 2, "disagree": 1}}, "rev-vdW-DF2 against r²SCAN+rVV10": {"on_each_member's_sign": {"agree": 3, "disagree": 0}, "on_each_pair's_order": {"agree": 2, "disagree": 0, "too_close_to_tell": 1}, "mean_difference": 0.25, "mean_absolute_difference_as_percent_of_the_mean_size": 18.7, "mean_absolute_difference_in_changes_between_members_as_percent_of_their_mean_size": 40.5}, "optB88-vdW against r²SCAN+rVV10": {"on_each_member's_sign": {"agree": 3, "disagree": 0}, "on_each_pair's_order": {"agree": 2, "disagree": 1}, "mean_difference": 0.0167, "mean_absolute_difference_as_percent_of_the_mean_size": 10.7, "mean_absolute_difference_in_changes_between_members_as_percent_of_their_mean_size": 83.3}}}, {"quantity": "the energy of the fastest reaction's top on the layer with one molecule missing, from the reactants, in eV"}]}